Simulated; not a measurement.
{"formula": "Ta2Ni9Ag", "space_group": "P4/mmm", "property": "plasma frequency and Fermi velocity", "method": {"name": "r²SCAN", "program": "The DFT code and BoltzTraP2 26.3.1", "known_error": "In our tests on 28 metals, its plasma frequencies missed the measured ones by 13% in the median and were mostly too high, most of all in the magnets Fe and FeSn, at 1.7 and 2.6 times the measured."}, "notes": ["BoltzTraP2 interpolated the bands from 525 irreducible k-points. The sums over the Fermi surface are at 300 K, without spin–orbit coupling. The plasma frequency is Drude's, unscreened. All electrons are taken to have one mean free path λ, which isn't calculated. Correlations that make electrons heavier are left out.", "These are the figures of the magnetic order that is given, and can change much with that order."], "caution": "The crystal's structure or ground state is in some doubt; see the notes after the results.", "structure": {"cell": {"a": 3.635, "c": 10.922}, "sites": [["Ta", "2g", 0, 0, 0.3284], ["Ni", "1c", 0.5, 0.5, 0], ["Ni", "2e", 0, 0.5, 0.5], ["Ni", "2h", 0.5, 0.5, 0.3376], ["Ni", "4i", 0, 0.5, 0.1729], ["Ag", "1a", 0, 0, 0]], "relaxed_in": "r²SCAN", "starting_structure": "a guess, made by putting other elements into a known structure and scaling its cell"}, "values": {"plasma_frequency_eV": 2.64, "rms_fermi_velocity_1e5_m_per_s": 3.63, "resistivity_times_mean_free_path_1e-16_ohm_m2": 27.5, "lowest_plasma_frequency_eV": 1.9, "highest_plasma_frequency_eV": 2.94, "resistivity_times_mean_free_path_along_best_axis_1e-16_ohm_m2": 21.7, "resistivity_times_mean_free_path_along_worst_axis_1e-16_ohm_m2": 59.0}, "ground_state": {"method": "r²SCAN", "program": "dft", "energy_above_hull_meV_per_atom": 71, "magnetic_order": "antiferromagnetic", "kind_of_order_is_decided_in_this_method": false}, "notes_on_the_results": {"notes": ["The plasma frequency is 2.94 eV in the ab plane and 1.90 along c, with a root mean square of 2.64. On their own k-mesh, these sums have 0.24 states per eV and atom at the Fermi level.", "The resistivity times λ is 21.7 × 10⁻¹⁶ Ω m² in the ab plane and 59.0 along c, with a harmonic mean of 27.5.", "The remaining notes are on the crystal's structure and ground state.", "The magnetic order is undecided, since the lowest states are too close to rank with confidence. Only some starts reach its moments, and DFT often gives such a metal moments that the real one lacks, so this one's may not be real."]}, "run_times": {"this_property": ["r²SCAN single point with band energies, 12 runs (24 atoms, 400 k-points, spin-polarised): from 55 s (bands at 30 k-points) to 1.9 min (bands at 160 k-points) on 16 vCPUs (AMD EPYC), summing to 18 min.", "BoltzTraP2, band interpolation and Boltzmann transport, 4 runs (24 atoms, 30 bands): from 6 s (30 irreducible k-points) to 14 s (525 irreducible k-points) on 4 vCPUs (Intel Xeon), summing to 32 s.", "Together these used 4.7 vCPU-hours."]}}